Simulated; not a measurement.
{"material": "Pmn2₁ Cu₂MgSiSe₄(110) on Pmc2₁ AlGaN₂(010) [wurtzite (10-10)]", "family": "junctions of semiconductors and insulators", "design": {"substrate": "AlGaN2", "film": "Cu2MgSiSe4", "fit": 1}, "method": "One abrupt interface between two stoichiometric slabs in vacuum, at 0 K, with the film strained to the substrate. Indices are on the axes of each space group's standard setting. Each crystal was relaxed beforehand in r²SCAN+rVV10 in VASP. The learned potential PET-MAD ranked its faces and endings, and with D3 chose the arrangement, and but for magnetic metals and some other magnets set the film's thinning and inner displacements and each slab's far face, which DFT holds as they are. r²SCAN+rVV10 in our DFT code (PAW, 480 eV, dipole correction) relaxed up to 6 Å on each side of the interface, and the same atoms of each slab alone, for up to three pairs of endings. The values are those of the pair with the highest work of separation less the cost of its two cuts, which is the potential's less what the bare slabs gain in DFT. Band edges are those of the unstrained bulk crystals in HSE06, plus any spin–orbit shift from r²SCAN in VASP, lined up by the atoms' potentials in each slab's middle, and followed to the interface along any field there.", "check_against_measurements": {"summary": "The valence offsets were compared with published measurements on 103 pairs, whatever face was measured, and the conduction offsets on 40, many of them derived from measured gaps. They were 0.91 and 0.93 eV off (root mean square). Half of the valence offsets were within 0.38 eV, but 19 missed by over 1 eV, and the worst by 3.9 eV. Sorted afterwards, those with a face that is said to be made neutral by a partly filled plane, or with a warning of a field, did no better than predicting no change, and those with a gap of over 6 eV were about 1.2 eV off. The work and the dipole are unchecked. About a fifth of the library was added after this comparison: most of its magnets, ordered alloys and semimetals, every crystal of over 24 atoms, and those with Pr, Nd or a noble gas.", "properties": {"valence offset": {"bar": "missed, with a mean error in a change of 0.92 eV, against a bar of 0.35 and 1.76 for predicting no change", "least_change_taken_as_resolved": "0.95 eV"}, "conduction offset": {"bar": "missed, with a mean error in a change of 0.70 eV, against a bar of 0.35 and 1.42 for predicting no change", "least_change_taken_as_resolved": "0.95 eV"}}}, "warnings": ["Under this face, AlGaN₂'s ordered cell has planes with unlike shares of Ga and Al, where a random alloy's are alike. So its bare levels and the values belong to this ordering and ending, and needn't be the alloy's.", "AlGaN₂ is a small ordered cell, which stands for a crystal whose mixed atoms are usually disordered. Its gap and band edges may differ from a random one's by a few tenths of an eV.", "Nothing tests how far the two crystals would react in time, or whether this interface could be grown. Other faces, endings or oxygen contents can give very different values."], "caution": "Some of these results are doubtful; see the notes after them.", "substrate": {"formula": "AlGaN2", "space_group": "Pmc2_1", "lattice_lengths_A": [3.141, 5.435, 5.088], "face": "(010)", "cells_in_the_ending": 1, "outer_planes_before_relaxing": "GaN, AlN at 0.9 Å, AlN at 2.7 Å", "on_the_relaxed_bare_face": "each element's outermost atom lies at a depth of 0.0 Å for N, 0.2 Å for Ga and 0.8 Å for Al", "hse06_gap_eV": 4.39, "r2scan_rvv10_gap_without_spin_orbit_coupling_eV": 3.55, "spin_orbit_coupling_included": true, "bare_ionisation_energy_eV": 6.84, "bare_electron_affinity_eV": 2.45}, "film": {"formula": "Cu2MgSiSe4", "space_group": "Pmn2_1", "lattice_lengths_A": [7.916, 6.763, 6.495], "face": "(110)", "cells_in_the_ending": 1, "outer_planes_before_relaxing": "MgSe, CuSe at 0.4 Å, CuSe at 1.3 Å, SiSe at 1.8 Å", "on_the_relaxed_bare_face": "each element's outermost atom lies at a depth of 0.0 Å for Se, 1.1 Å for Mg, 1.1 Å for Cu and 1.7 Å for Si", "note": "The lattice lengths are the unstrained crystal's, and the bare levels the strained film's.", "hse06_gap_eV": 2.12, "r2scan_rvv10_gap_without_spin_orbit_coupling_eV": 1.35, "spin_orbit_coupling_included": true, "bare_ionisation_energy_eV": 5.63, "bare_electron_affinity_eV": 3.51}, "fit": "1 cell of Cu₂MgSiSe₄(110) on 4 of AlGaN₂(010), with [001] along [100], in 63.9 Å² and 208 atoms; the film is strained by −2.3% and −3.3% in the plane and +2.8% along its normal", "values": {"valence_offset_eV": 1.89, "conduction_offset_eV": -0.39, "work_of_separation_J_per_m2": 0.9, "shortest_distance_across_A": 1.96, "interface_dipole_eV": 0.67, "alignment": "straddling (type I), with the lower conduction edge in Cu₂MgSiSe₄ and the higher valence edge in Cu₂MgSiSe₄"}, "standard_errors": {}, "definitions": {"valence_offset_eV": "The film's valence edge less the substrate's.", "conduction_offset_eV": "The film's conduction edge less the substrate's.", "work_of_separation_J_per_m2": "The energy to part the interface into two relaxed slabs, with the film still strained.", "shortest_distance_across_A": "The shortest distance between an atom of the substrate and one of the film.", "interface_dipole_eV": "How far joining raises the film's levels against the substrate's, from where a common vacuum level puts them."}, "search": ["the learned potential PET-MAD, with D3's dispersion, relaxed 32 placings, and has a work of separation of 0.92 J/m² for this one", "AlGaN₂ ends, before relaxing and in one cell of its face, in GaN, AlN at 0.9 Å, AlN at 2.7 Å", "Cu₂MgSiSe₄ ends, before relaxing and in one cell of its face, in MgSe, CuSe at 0.4 Å, CuSe at 1.3 Å, SiSe at 1.8 Å", "AlGaN₂'s indices are on its ordered cell's axes, and its (010) is the (10-10) face of its parent wurtzite"], "other_endings": [], "bonding": "shortest distance across 1.96 Å (Cu–N, the film's atom first); contacts within 1.17 times their covalent radii and 0.7 Å of both atoms' shortest: Cu–N 3.1 per nm² at 1.96–2.00 Å, Mg–N 1.6 per nm² at 2.09 Å, Cu–Ga 3.1 per nm² at 2.48–2.49 Å, Se–Ga 3.1 per nm² at 2.56–2.57 Å", "structure": {"cell_A": [[6.283, 0.0, 0.0], [0.0, 10.175, 0.0], [0.0, 0.0, 60.48]], "symbols": "Ga N Al N N Al N Ga Ga N Al N N Al N Ga Ga N Al N N Al N Ga Ga N Al N N Al N Ga Ga N Al N N Al N Ga Ga N Al N N Al N Ga Ga N Al N N Al N Ga Ga N Al N N Al N Ga Ga N Al N N Al N Ga Ga N Al N N Al N Ga Ga N Al N N Al N Ga Ga N Al N N Al N Ga Ga N Al N N Al N Ga Ga N Al N N Al N Ga Ga N Al N N Al N Ga Ga N Al N N Al N Ga Mg Se Cu Se Cu Se Si Se Se Si Se Cu Se Cu Se Mg Mg Se Cu Se Cu Se Si Se Se Si Se Cu Se Cu Se Mg Mg Se Cu Se Cu Se Si Se Se Si Se Cu Se Cu Se Mg Mg Se Cu Se Cu Se Si Se Se Si Se Cu Se Cu Se Mg Mg Se Cu Se Cu Se Si Se Se Si Se Cu Se Cu Se Mg", "substrate_atoms": 128, "positions_from_the_learned_potential_A": [[6.28, 0.17, 6.9], [0.0, 1.96, 6.68], [1.57, 2.53, 7.45], [1.57, 4.42, 7.55], [1.57, 1.89, 9.29], [1.57, 0.01, 9.37], [6.28, 4.5, 10.2], [6.28, 2.53, 10.22], [0.0, 0.0, 12.06], [0.0, 1.96, 12.09], [1.57, 2.54, 12.96], [1.57, 4.43, 12.99], [1.57, 1.89, 14.72], [1.57, 0.0, 14.76], [0.0, 4.51, 15.63], [0.0, 2.55, 15.66], [0.0, 0.0, 17.49], [0.0, 1.96, 17.52], [1.57, 2.54, 18.39], [1.57, 4.43, 18.43], [1.57, 1.89, 20.16], [1.57, 0.0, 20.19], [0.0, 4.51, 21.07], [0.0, 2.55, 21.1], [0.0, 10.17, 22.92], [0.0, 1.96, 22.95], [1.56, 2.55, 23.8], [1.57, 4.44, 23.85], [1.52, 1.88, 25.61], [1.57, 10.15, 25.71], [6.26, 4.61, 26.46], [0.01, 2.7, 26.48], [6.28, 5.26, 6.9], [0.0, 7.05, 6.68], [1.57, 7.62, 7.45], [1.57, 9.51, 7.55], [1.57, 6.98, 9.29], [1.57, 5.1, 9.37], [6.28, 9.59, 10.2], [6.28, 7.62, 10.22], [0.0, 5.09, 12.06], [0.0, 7.05, 12.09], [1.57, 7.63, 12.96], [1.57, 9.52, 12.99], [1.57, 6.98, 14.72], [1.57, 5.09, 14.76], [0.0, 9.6, 15.63], [0.0, 7.63, 15.66], [0.0, 5.09, 17.49], [0.0, 7.05, 17.52], [1.57, 7.63, 18.39], [1.57, 9.52, 18.43], [1.57, 6.98, 20.16], [1.57, 5.09, 20.19], [0.0, 9.6, 21.07], [0.0, 7.63, 21.1], [0.0, 5.09, 22.91], [0.01, 7.05, 22.96], [1.59, 7.65, 23.8], [1.55, 9.53, 23.88], [1.61, 6.97, 25.61], [1.57, 5.09, 25.62], [6.26, 9.59, 26.56], [0.01, 7.74, 26.24], [3.14, 0.17, 6.9], [3.14, 1.96, 6.68], [4.71, 2.53, 7.45], [4.71, 4.42, 7.55], [4.71, 1.89, 9.29], [4.71, 0.01, 9.37], [3.14, 4.5, 10.2], [3.14, 2.53, 10.22], [3.14, 0.0, 12.06], [3.14, 1.96, 12.09], [4.71, 2.54, 12.96], [4.71, 4.43, 12.99], [4.71, 1.89, 14.72], [4.71, 0.0, 14.76], [3.14, 4.51, 15.63], [3.14, 2.55, 15.66], [3.14, 0.0, 17.49], [3.14, 1.96, 17.52], [4.71, 2.54, 18.39], [4.71, 4.43, 18.43], [4.71, 1.89, 20.16], [4.71, 0.0, 20.19], [3.14, 4.51, 21.07], [3.14, 2.55, 21.1], [3.13, 10.16, 22.94], [3.14, 1.96, 22.98], [4.73, 2.54, 23.8], [4.71, 4.43, 23.83], [4.77, 1.88, 25.63], [4.69, 10.16, 25.69], [3.14, 4.41, 26.39], [3.14, 2.54, 26.29], [3.14, 5.26, 6.9], [3.14, 7.05, 6.68], [4.71, 7.62, 7.45], [4.71, 9.51, 7.55], [4.71, 6.98, 9.29], [4.71, 5.1, 9.37], [3.14, 9.59, 10.2], [3.14, 7.62, 10.22], [3.14, 5.09, 12.06], [3.14, 7.05, 12.09], [4.71, 7.63, 12.96], [4.71, 9.52, 12.99], [4.71, 6.98, 14.72], [4.71, 5.09, 14.76], [3.14, 9.6, 15.63], [3.14, 7.63, 15.66], [3.14, 5.09, 17.49], [3.14, 7.05, 17.52], [4.71, 7.63, 18.39], [4.71, 9.52, 18.43], [4.71, 6.98, 20.16], [4.71, 5.09, 20.19], [3.14, 9.6, 21.07], [3.14, 7.63, 21.1], [3.14, 5.08, 22.91], [3.14, 7.04, 22.95], [4.71, 7.66, 23.77], [4.73, 9.54, 23.86], [4.71, 6.98, 25.54], [4.7, 5.09, 25.59], [3.13, 9.59, 26.42], [3.18, 7.75, 26.47], [2.41, 1.51, 52.7], [0.24, 0.92, 53.8], [5.91, 2.85, 52.64], [3.71, 3.62, 53.1], [2.37, 7.63, 51.7], [0.31, 7.66, 52.67], [5.94, 9.72, 52.06], [3.66, 9.64, 51.94], [0.71, 4.22, 51.11], [3.0, 4.17, 51.04], [3.84, 6.22, 50.62], [0.02, 6.5, 50.64], [0.47, 0.23, 49.97], [2.84, 0.52, 49.95], [3.59, 2.71, 49.36], [6.14, 2.65, 49.3], [2.99, 7.05, 48.4], [0.44, 6.97, 48.33], [6.0, 9.2, 47.98], [3.66, 9.48, 47.93], [2.86, 3.54, 47.24], [0.51, 3.52, 46.96], [6.04, 5.64, 46.61], [3.78, 5.6, 46.49], [0.63, 10.13, 45.98], [2.9, 10.1, 45.86], [3.64, 2.04, 45.5], [6.0, 2.02, 45.23], [0.51, 6.26, 44.54], [2.86, 6.53, 44.49], [3.58, 8.76, 44.14], [6.12, 8.69, 44.06], [2.99, 2.75, 43.11], [0.44, 2.68, 43.05], [6.0, 4.9, 42.69], [3.66, 5.18, 42.64], [2.86, 9.42, 41.96], [0.51, 9.4, 41.67], [6.04, 1.34, 41.32], [3.78, 1.3, 41.2], [0.63, 5.84, 40.7], [2.9, 5.81, 40.57], [3.64, 7.92, 40.22], [6.0, 7.9, 39.95], [0.51, 1.97, 39.25], [2.86, 2.24, 39.21], [3.58, 4.46, 38.85], [6.12, 4.4, 38.78], [2.99, 8.63, 37.83], [0.44, 8.56, 37.76], [6.0, 0.61, 37.41], [3.66, 0.89, 37.35], [2.86, 5.13, 36.67], [0.51, 5.11, 36.39], [6.04, 7.23, 36.04], [3.78, 7.19, 35.92], [0.63, 1.55, 35.41], [2.9, 1.52, 35.29], [3.64, 3.63, 34.93], [6.0, 3.61, 34.66], [0.51, 7.85, 33.97], [2.86, 8.12, 33.92], [3.54, 0.21, 33.54], [6.06, 0.06, 33.59], [3.0, 4.24, 32.48], [0.44, 4.27, 32.45], [6.0, 6.54, 32.0], [3.63, 6.73, 32.16], [2.88, 0.94, 31.33], [0.52, 0.57, 31.25], [6.13, 2.66, 30.91], [3.9, 2.96, 30.42], [0.64, 7.41, 29.94], [2.94, 7.68, 30.2], [3.78, 9.64, 29.68], [6.01, 9.03, 28.41], [0.89, 3.03, 28.91], [3.14, 4.02, 28.33], [3.72, 6.36, 28.56], [6.2, 5.33, 28.42]], "relaxed_positions_A": [[6.28, 0.17, 6.9], [0.0, 1.96, 6.68], [1.57, 2.53, 7.45], [1.57, 4.42, 7.55], [1.57, 1.89, 9.29], [1.57, 0.01, 9.37], [6.28, 4.5, 10.2], [6.28, 2.53, 10.22], [0.0, 0.0, 12.06], [0.0, 1.96, 12.09], [1.57, 2.54, 12.96], [1.57, 4.43, 12.99], [1.57, 1.89, 14.72], [1.57, 0.0, 14.76], [0.0, 4.51, 15.63], [0.0, 2.55, 15.66], [0.0, 0.0, 17.49], [0.0, 1.96, 17.52], [1.57, 2.54, 18.39], [1.57, 4.43, 18.43], [1.57, 1.89, 20.16], [1.57, 0.0, 20.19], [0.0, 4.51, 21.07], [0.0, 2.55, 21.1], [0.0, 10.17, 22.93], [0.0, 1.96, 22.95], [1.56, 2.54, 23.81], [1.56, 4.43, 23.84], [1.52, 1.87, 25.61], [1.57, 10.14, 25.72], [6.27, 4.61, 26.47], [0.01, 2.68, 26.5], [6.28, 5.26, 6.9], [0.0, 7.05, 6.68], [1.57, 7.62, 7.45], [1.57, 9.51, 7.55], [1.57, 6.98, 9.29], [1.57, 5.1, 9.37], [6.28, 9.59, 10.2], [6.28, 7.62, 10.22], [0.0, 5.09, 12.06], [0.0, 7.05, 12.09], [1.57, 7.63, 12.96], [1.57, 9.52, 12.99], [1.57, 6.98, 14.72], [1.57, 5.09, 14.76], [0.0, 9.6, 15.63], [0.0, 7.63, 15.66], [0.0, 5.09, 17.49], [0.0, 7.05, 17.52], [1.57, 7.63, 18.39], [1.57, 9.52, 18.43], [1.57, 6.98, 20.16], [1.57, 5.09, 20.19], [0.0, 9.6, 21.07], [0.0, 7.63, 21.1], [0.0, 5.1, 22.91], [0.01, 7.06, 22.95], [1.59, 7.65, 23.81], [1.55, 9.53, 23.88], [1.61, 6.96, 25.6], [1.57, 5.08, 25.62], [6.26, 9.57, 26.56], [0.01, 7.71, 26.28], [3.14, 0.17, 6.9], [3.14, 1.96, 6.68], [4.71, 2.53, 7.45], [4.71, 4.42, 7.55], [4.71, 1.89, 9.29], [4.71, 0.01, 9.37], [3.14, 4.5, 10.2], [3.14, 2.53, 10.22], [3.14, 0.0, 12.06], [3.14, 1.96, 12.09], [4.71, 2.54, 12.96], [4.71, 4.43, 12.99], [4.71, 1.89, 14.72], [4.71, 0.0, 14.76], [3.14, 4.51, 15.63], [3.14, 2.55, 15.66], [3.14, 0.0, 17.49], [3.14, 1.96, 17.52], [4.71, 2.54, 18.39], [4.71, 4.43, 18.43], [4.71, 1.89, 20.16], [4.71, 0.0, 20.19], [3.14, 4.51, 21.07], [3.14, 2.55, 21.1], [3.14, 10.17, 22.95], [3.14, 1.96, 22.97], [4.73, 2.54, 23.81], [4.72, 4.43, 23.83], [4.77, 1.88, 25.64], [4.69, 10.15, 25.71], [3.14, 4.4, 26.36], [3.14, 2.54, 26.32], [3.14, 5.26, 6.9], [3.14, 7.05, 6.68], [4.71, 7.62, 7.45], [4.71, 9.51, 7.55], [4.71, 6.98, 9.29], [4.71, 5.1, 9.37], [3.14, 9.59, 10.2], [3.14, 7.62, 10.22], [3.14, 5.09, 12.06], [3.14, 7.05, 12.09], [4.71, 7.63, 12.96], [4.71, 9.52, 12.99], [4.71, 6.98, 14.72], [4.71, 5.09, 14.76], [3.14, 9.6, 15.63], [3.14, 7.63, 15.66], [3.14, 5.09, 17.49], [3.14, 7.05, 17.52], [4.71, 7.63, 18.39], [4.71, 9.52, 18.43], [4.71, 6.98, 20.16], [4.71, 5.09, 20.19], [3.14, 9.6, 21.07], [3.14, 7.63, 21.1], [3.14, 5.08, 22.92], [3.14, 7.05, 22.94], [4.71, 7.66, 23.78], [4.73, 9.54, 23.87], [4.71, 6.97, 25.54], [4.71, 5.09, 25.59], [3.13, 9.57, 26.42], [3.18, 7.72, 26.49], [2.41, 1.49, 52.73], [0.24, 0.9, 53.83], [5.91, 2.83, 52.68], [3.71, 3.6, 53.14], [2.37, 7.61, 51.74], [0.31, 7.64, 52.71], [5.94, 9.71, 52.1], [3.66, 9.62, 51.97], [0.71, 4.21, 51.15], [3.0, 4.16, 51.07], [3.84, 6.21, 50.65], [0.02, 6.49, 50.68], [0.47, 0.22, 50.01], [2.85, 0.51, 49.99], [3.59, 2.7, 49.4], [6.14, 2.63, 49.34], [2.99, 7.03, 48.43], [0.44, 6.96, 48.37], [6.0, 9.18, 48.01], [3.66, 9.46, 47.96], [2.86, 3.53, 47.28], [0.51, 3.51, 47.0], [6.04, 5.62, 46.64], [3.78, 5.58, 46.52], [0.63, 10.12, 46.02], [2.9, 10.09, 45.89], [3.64, 2.03, 45.54], [6.0, 2.01, 45.27], [0.51, 6.25, 44.58], [2.86, 6.52, 44.53], [3.58, 8.74, 44.17], [6.12, 8.68, 44.1], [2.99, 2.74, 43.15], [0.44, 2.67, 43.08], [6.0, 4.89, 42.73], [3.66, 5.17, 42.68], [2.86, 9.41, 41.99], [0.51, 9.39, 41.71], [6.04, 1.33, 41.36], [3.78, 1.29, 41.24], [0.63, 5.83, 40.73], [2.9, 5.8, 40.61], [3.64, 7.91, 40.25], [6.0, 7.89, 39.98], [0.51, 1.96, 39.29], [2.86, 2.23, 39.24], [3.58, 4.45, 38.89], [6.12, 4.39, 38.81], [2.99, 8.62, 37.86], [0.44, 8.55, 37.8], [6.0, 0.6, 37.44], [3.66, 0.88, 37.39], [2.86, 5.11, 36.71], [0.51, 5.1, 36.42], [6.04, 7.21, 36.07], [3.78, 7.17, 35.95], [0.63, 1.53, 35.45], [2.9, 1.5, 35.32], [3.64, 3.62, 34.97], [6.0, 3.6, 34.7], [0.51, 7.84, 34.0], [2.86, 8.11, 33.96], [3.53, 0.2, 33.57], [6.05, 0.04, 33.63], [2.98, 4.21, 32.53], [0.41, 4.25, 32.46], [5.98, 6.56, 32.06], [3.61, 6.7, 32.2], [2.87, 0.94, 31.36], [0.52, 0.54, 31.28], [6.1, 2.63, 30.94], [3.88, 2.95, 30.45], [0.64, 7.35, 29.98], [2.95, 7.65, 30.23], [3.79, 9.61, 29.75], [6.11, 8.97, 28.42], [0.87, 2.96, 28.91], [3.08, 4.01, 28.32], [3.72, 6.33, 28.56], [6.21, 5.29, 28.44]], "largest_force_eV_per_A": 0.078}, "notes_on_the_results": {"warnings": ["Alone, the slab of Cu₂MgSiSe₄ has rearranged, moving an atom of Mg by 1.2 Å. Its bare levels are that slab's, and the work is measured against it."]}, "run_times": ["structure search with the learned potential PET-MAD and D3 (208 atoms): 505 s on 16 vCPUs (AMD EPYC).", "r²SCAN+rVV10 potentials and edges of a bulk crystal in our DFT code, 2 runs (8 to 16 atoms): 5 to 14 s each on 16 vCPUs (AMD EPYC).", "HSE06 band edges of a bulk crystal in our DFT code, 2 runs (8 to 16 atoms): 7 to 12 s each on 16 vCPUs (AMD EPYC, Intel Xeon).", "r²SCAN+rVV10 relaxation of a slab in our DFT code, 3 runs (80 to 208 atoms): 102 to 1,397 s each on 16 vCPUs (AMD EPYC, Intel Xeon).", "r²SCAN+rVV10 single point of a slab in our DFT code, 3 runs (80 to 208 atoms): 29 to 400 s each on 16 vCPUs (AMD EPYC)."]}